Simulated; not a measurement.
{"property": "energy of slip along a plane", "host": "InAs", "host_structure": "zinc-blende", "slip": "slip by 1/2[1 1 0] on (0 0 1)", "series": ["The slip by 1/2[1 1 0] on (0 0 1) in zinc-blende crystals", "Slip in zinc-blende InAs"], "definition": "It's the generalised stacking-fault energy: the excess over the perfect crystal, for each unit of area, as the crystal above a plane slips on that below. Its highest value is the unstable fault energy, and isn't a dislocation's Peierls barrier. On the straight path the atoms and the cell relax only along the normal. Its second half mirrors its first. No atom relaxes along the vector, and the plane keeps its smallest cell, so a lower route may exist. Where the plane has unlike gaps between its layers of atoms, the curve is for one of them, which the structure shows.", "method": "r²SCAN, with plane waves and PAW, in a leaning periodic cell of 14 atoms with no vacuum, and one slip plane in its 21 Å. The learned potential PET-MAD mapped 165 shifts, up to 1.5 Å to either side of the straight path. It found no route over 4% lower, and r²SCAN's top fell by under 2% when it was shaken and freed sideways. The plane waves faded out smoothly about a cutoff of 390 eV, with Gaussian smearing of 0.05 eV, and energies are taken to zero width. It was relaxed on 6×6×1 k-points, and its energy is on 11×11×1 (generalised). The DFT code's search for lower electronic states ran on each final structure, and included magnetic ones. HSE06, PBEsol and LDA repeated the highest points as single points on r²SCAN's structures, at 300, 300 and 300 eV. The structures were scaled by 0.996 for PBEsol and 0.986 for LDA, which brings the pure host to that functional's own volume. HSE06 took the coarser mesh, and its energies add r²SCAN's change from that to the finer one. There is no spin–orbit coupling, and no vibration or temperature. Neighbours are listed out to 3.23 Å, or to 1.22 times the nearest one's distance if that is more.", "known_errors": "The energy of slip hasn't been checked against measurements. Cells half as long again moved six curves' tops by 0.3% on average. A search on a wider grid, with about four times the points, found no lower unbroken path for any of 20 curves drawn at random.", "doubts": ["Some of these results are doubtful; see the notes after them."], "geometry_r2SCAN": {"vector_in_the_printed_cells_ang": [0.0, 4.32, 0.0], "its_length_ang": 4.32, "gap_between_the_atomic_planes_ang": 1.527}, "straight_path": {"highest_energy_mJ_per_m2": {"r2SCAN": 1618, "HSE06": 1682, "PBEsol": 1366, "LDA": 1423}, "agreement": "The methods agree on the sign. They span 316, or 21% of their mean size.", "its_share_of_the_vector": 0.5, "steepest_slope_r2SCAN_GPa": 13.43, "curve_r2SCAN": {"share_of_the_vector": [0.062, 0.125, 0.188, 0.25, 0.312, 0.375, 0.438, 0.5], "energy_mJ_per_m2": [31.2, 131, 301, 544, 857, 1214, 1508, 1618], "restoring_stress_GPa": [2.44, 4.97, 7.63, 10.33, 12.65, 13.33, 7.95, 0.0], "expansion_along_the_normal_ang": [0.0, -0.01, -0.02, -0.03, -0.02, 0.02, 0.13, 0.18], "gap_on_the_mesh_eV": [0.97, 0.93, 0.87, 0.78, 0.6, 0.19, 0.0, 0.0], "shortest_distance_across_the_plane_ang": ["As–In 2.65", "As–In 2.67", "As–In 2.70", "As–In 2.75", "As–In 2.83", "As–In 2.95", "As–In 3.12", "As–In 3.31"]}, "at_the_highest_point_r2SCAN": {"on_the_coarser_mesh_mJ_per_m2": 1614, "nearest_inequivalent_atoms": [{"element": "As", "height_ang": -3.89, "neighbours_ang": "2 In at 2.646, 2 In at 2.660", "bader_charge_e": -0.82}, {"element": "In", "height_ang": -2.34, "neighbours_ang": "2 As at 2.660, 2 As at 2.753", "bader_charge_e": 0.78}, {"element": "As", "height_ang": -0.63, "neighbours_ang": "2 In at 2.753, 4 In at 3.306", "bader_charge_e": -0.76}, {"element": "In", "height_ang": 0.63, "neighbours_ang": "2 As at 2.754, 4 As at 3.306", "bader_charge_e": 0.73}, {"element": "As", "height_ang": 2.34, "neighbours_ang": "2 In at 2.669, 2 In at 2.754", "bader_charge_e": -0.73}, {"element": "In", "height_ang": 3.91, "neighbours_ang": "2 As at 2.647, 2 As at 2.669", "bader_charge_e": 0.79}], "cell_ang": [[4.32, 0.0, 0.0], [0.0, 4.32, 0.0], [-2.16, 0.0, 21.558]], "atoms_ang": ["In 2.160 2.160 0.667", "As 2.160 0.000 2.196", "In 0.000 0.000 3.724", "As 0.000 2.160 5.253", "In 2.160 2.160 6.806", "As 2.160 0.000 8.512", "In 0.000 2.160 9.777", "As 0.000 0.000 11.485", "In 2.160 0.000 13.053", "As 2.160 2.160 14.583", "In 0.000 2.160 16.112", "As 0.000 0.000 17.641", "In 2.160 0.000 19.169", "As 2.160 2.160 20.697"]}}, "perfect_crystal_r2SCAN": {"space_group": "F-43m (216)", "unstrained_cell_to_which_the_indices_refer": {"a_ang": 6.109, "b_ang": 6.109, "c_ang": 6.109, "alpha": 90.0, "beta": 90.0, "gamma": 90.0}, "bulk_modulus_at_fixed_shape_and_sites_GPa": 57, "unstrained_gap_eV": 0.09, "atoms": [{"element": "In", "neighbours_ang": "4 As at 2.645", "bader_charge_e": 0.84}, {"element": "As", "neighbours_ang": "4 In at 2.645", "bader_charge_e": -0.84}]}, "notes_on_the_results": {"doubts": ["In HSE06 the DFT code warned of gap_may_close. That is a numerical caution on a cell with little or no gap, and not a finding."]}, "run_times": ["r²SCAN relaxation of the perfect crystal, in the DFT code (2 atoms): 10 s on 8 vCPUs (AMD EPYC).", "a search of paths of slip on the learned potential PET-MAD (8 atoms): 24 s on 16 vCPUs (Intel Xeon).", "r²SCAN single points of the perfect crystal, in the DFT code (14 atoms): 50 s on 8 vCPUs (Intel Xeon).", "r²SCAN relaxations and single points along a slip, in the DFT code, 2 runs (14 atoms): 77 to 689 s each on 16 vCPUs (AMD EPYC).", "HSE06 single points on r²SCAN's structures, in the DFT code (14 atoms): 291 s on 16 vCPUs (Intel Xeon).", "PBEsol search for the perfect crystal's volume, in the DFT code (2 atoms): 4 s on 8 vCPUs (AMD EPYC).", "PBEsol single points on r²SCAN's structures, in the DFT code (14 atoms): 55 s on 16 vCPUs (Intel Xeon).", "LDA search for the perfect crystal's volume, in the DFT code (2 atoms): 4 s on 8 vCPUs (AMD EPYC).", "LDA single points on r²SCAN's structures, in the DFT code (14 atoms): 38 s on 16 vCPUs (AMD EPYC)."]}